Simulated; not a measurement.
{"series": "Adsorption of the compounds M(NMe2)4 on fluorinated monoclinic HfO₂(001), with 7.6 bridging F per nm²", "what_changes": "the central atom M", "about": "These values are gathered from the members' own records, and the series may have further members that aren't given here. A pair of members is compared in the methods that have both. The methods disagree on it if two put it in opposite orders, each by more than any stated margin, and it's otherwise too close to tell if one is within that margin. Signs are counted likewise. A percentage is null where the mean size is within the margin. Agreement between methods doesn't show that they're right.", "quantities": [{"quantity": "adsorption energy, in eV", "methods_and_checks": ["Plane-wave PAW DFT, with one adsorbate in a periodic slab's cell. A learned potential proposed the poses, r²SCAN+rVV10 relaxed the best, and the other functionals took its lowest structure, which they relaxed again on metals and left as it was elsewhere, so another form may be lower in them. Each value is for the lowest structure found in which the adsorbate stays whole, counted from the clean slab and the free adsorbate, and is negative for binding. A member that reacted in every start, or in effect in its lowest structure, is missing. Reactions weren't searched for and no barrier was calculated, so a member with no remark on a lower product may be only metastable too. Members can also differ in their cell, as each one's coverage shows, and unlike surfaces in their slab's thickness and in how fully they're ended."], "members": [{"member": "Zr(NMe2)4", "note": "0.9 per nm²; N bonded to the surface's Hf at 2.23 Å; counted from a metastable form of the clean slab; its class is unchecked against measurements", "r²SCAN+rVV10": -3.63, "rev-vdW-DF2": -2.88, "RPBE-D3": -2.65, "HSE06-D3": -3.58, "ωB97M-V": -3.91}, {"member": "Sn(NMe2)4", "note": "0.9 per nm²; N bonded to the surface's Hf at 2.27 Å; counted from a metastable form of the clean slab; its class is unchecked against measurements", "r²SCAN+rVV10": -3.07, "rev-vdW-DF2": -2.43, "RPBE-D3": -2.28, "HSE06-D3": -2.97, "ωB97M-V": -3.18}, {"member": "Hf(NMe2)4", "note": "0.9 per nm²; Hf bonded to the surface's O at 2.16 Å; counted from a metastable form of the clean slab; its class is unchecked against measurements", "r²SCAN+rVV10": -3.54, "rev-vdW-DF2": -2.82, "RPBE-D3": -2.67, "HSE06-D3": -3.55, "ωB97M-V": -3.87}], "agreement": {"margin": 0.05, "all methods": {"on_each_member's_sign": {"agree": 3, "disagree": 0}, "on_each_pair's_order": {"agree": 2, "disagree": 0, "too_close_to_tell": 1}}, "rev-vdW-DF2 against r²SCAN+rVV10": {"on_each_member's_sign": {"agree": 3, "disagree": 0}, "on_each_pair's_order": {"agree": 3, "disagree": 0}, "mean_difference": 0.703, "mean_absolute_difference_as_percent_of_the_mean_size": 20.6, "mean_absolute_difference_in_changes_between_members_as_percent_of_their_mean_size": 19.6}, "RPBE-D3 against r²SCAN+rVV10": {"on_each_member's_sign": {"agree": 3, "disagree": 0}, "on_each_pair's_order": {"agree": 2, "disagree": 0, "too_close_to_tell": 1}, "mean_difference": 0.88, "mean_absolute_difference_as_percent_of_the_mean_size": 25.8, "mean_absolute_difference_in_changes_between_members_as_percent_of_their_mean_size": 33.9}, "HSE06-D3 against r²SCAN+rVV10": {"on_each_member's_sign": {"agree": 3, "disagree": 0}, "on_each_pair's_order": {"agree": 2, "disagree": 0, "too_close_to_tell": 1}, "mean_difference": 0.0467, "mean_absolute_difference_as_percent_of_the_mean_size": 1.6, "mean_absolute_difference_in_changes_between_members_as_percent_of_their_mean_size": 19.6}, "ωB97M-V against r²SCAN+rVV10": {"on_each_member's_sign": {"agree": 3, "disagree": 0}, "on_each_pair's_order": {"agree": 2, "disagree": 0, "too_close_to_tell": 1}, "mean_difference": -0.24, "mean_absolute_difference_as_percent_of_the_mean_size": 7.0, "mean_absolute_difference_in_changes_between_members_as_percent_of_their_mean_size": 39.3}}}]}